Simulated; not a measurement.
{"material": "Fm-3m LaS(100) on Fm-3m ScN(100)", "family": "metals on semiconductors and insulators", "design": {"substrate": "ScN", "film": "LaS", "fit": 1}, "method": "One abrupt interface between two stoichiometric slabs in vacuum, at 0 K, with the film strained to the substrate. Indices are on the axes of each space group's standard setting. Each crystal was relaxed beforehand in r²SCAN+rVV10 in VASP. The learned potential PET-MAD ranked its faces and endings, and with D3 chose the arrangement, and but for magnetic metals and some other magnets set the film's thinning and inner displacements and each slab's far face, which DFT holds as they are. r²SCAN+rVV10 in our DFT code (PAW, 480 eV, dipole correction) relaxed up to 6 Å on each side of the interface, and the same atoms of each slab alone, for up to three pairs of endings. The values are those of the pair with the highest work of separation less the cost of its two cuts, which is the potential's less what the bare slabs gain in DFT. Band edges are those of the unstrained bulk crystals in HSE06, plus any spin–orbit shift from r²SCAN in VASP, lined up by the atoms' potentials in each slab's middle, and followed to the interface along any field there.", "check_against_measurements": {"summary": "The barriers were compared with published measurements on 249 pairs, whatever face was measured and with a pair's two barriers related by its measured gap, and were 0.45 eV off for electrons and 0.53 for holes (root mean square), with the largest misses on wide gaps. Their differences between two substrates under one metal beat predicting none, though for electrons only narrowly without the gaps of over 5 eV, but those between two metals on one substrate didn't: they were 0.44 eV off against 0.38, though 70% of those measured at 0.2 eV or more had the right sign. The works were compared with those of 62 pairs, mostly from liquid drops on ceramics or glass and then raised by 28% (the median by which the solid metals' calculated surface energies exceed their liquids' measured surface tensions), and were 0.76 J/m² too high on average, most of all on nitrides, SiC and diamond, and their differences were worse than predicting none (1.04 against 0.54 J/m²). The dipole is unchecked. Where two metals' barriers were calculated to differ by 0.65 eV or more, the measured difference was typically a third of that, so a ranking of metals is the calculation's, and may not hold in real contacts. The 25 electron barriers that were calculated at 0.6 eV or less, with 1.5 eV or more for holes, were 0.5 eV too low on average. About a fifth of the library was added after this comparison: most of its magnets, ordered alloys and semimetals, every crystal of over 24 atoms, and those with Pr, Nd or a noble gas. Eleven electron barriers with those metals, seven of them Cr's, were then 0.77 eV off, or 0.43 without Cr on BN, which was 2.2 eV too low. Three more were stopped unfinished.", "properties": {"electron barrier": {"bar": "missed, with an error in a change of substrate of 0.63 eV, against a bar of 0.40 and 1.31 for predicting no change", "least_change_taken_as_resolved": "0.65 eV"}, "hole barrier": {"bar": "missed, with an error in a change of substrate of 0.80 eV, against a bar of 0.40 and 1.71 for predicting no change", "least_change_taken_as_resolved": "0.8 eV"}}, "failed": {"a barrier's change between two metals on one substrate": "an error of 0.44 eV, against a bar of 0.40 and 0.38 for predicting no change", "work of separation": "an error in a change of 1.04 J/m², against a bar of 0.45 and 0.54 for predicting no change"}}, "warnings": ["Nothing tests how far the two crystals would react in time, or whether this interface could be grown. Other faces, endings or oxygen contents can give very different values."], "caution": "Some of these results are doubtful; see the notes after them.", "substrate": {"formula": "ScN", "space_group": "Fm-3m", "lattice_lengths_A": [4.503, 4.503, 4.503], "face": "(100)", "cells_in_the_ending": 1, "outer_planes_before_relaxing": "ScN, ScN at 2.3 Å", "on_the_relaxed_bare_face": "each element's outermost atom lies at a depth of 0.0 Å for N and 0.0 Å for Sc", "hse06_gap_eV": 0.92, "r2scan_rvv10_gap_without_spin_orbit_coupling_eV": 0.32, "spin_orbit_coupling_included": false, "bare_ionisation_energy_eV": 4.22, "bare_electron_affinity_eV": 3.3}, "film": {"formula": "LaS", "space_group": "Fm-3m", "lattice_lengths_A": [5.866, 5.866, 5.866], "face": "(100)", "cells_in_the_ending": 1, "outer_planes_before_relaxing": "LaS, LaS at 2.9 Å", "on_the_relaxed_bare_face": "each element's outermost atom lies at a depth of 0.0 Å for S and 0.3 Å for La", "note": "The lattice lengths are the unstrained crystal's, and the bare levels the strained film's.", "bare_work_function_eV": 2.09}, "fit": "5 cells of LaS(100) on 8 of ScN(100), with [031] along [001], in 81.1 Å² and 200 atoms; the film is strained by −2.9% and −2.9% in the plane and +1.0% along its normal", "values": {"electron_barrier_eV": -0.08, "hole_barrier_eV": 1.01, "work_of_separation_J_per_m2": 0.84, "shortest_distance_across_A": 2.77, "interface_dipole_eV": -1.13}, "standard_errors": {"electron_barrier_eV": 0.2, "hole_barrier_eV": 0.2, "interface_dipole_eV": 0.2}, "definitions": {"electron_barrier_eV": "The substrate's conduction edge less the Fermi level.", "hole_barrier_eV": "The Fermi level less the substrate's valence edge.", "work_of_separation_J_per_m2": "The energy to part the interface into two relaxed slabs, with the film still strained.", "shortest_distance_across_A": "The shortest distance between an atom of the substrate and one of the film.", "interface_dipole_eV": "How far joining raises the film's levels against the substrate's, from where a common vacuum level puts them.", "standard_errors": "Rough allowances for tied endings, a field in a slab, charge in r²SCAN's bands or a semimetal's gap on the k-mesh. They aren't statistical, and leave out the method's own error."}, "search": ["the learned potential PET-MAD, with D3's dispersion, relaxed 32 placings, and has a work of separation of 0.99 J/m² for this one", "ScN ends, before relaxing and in one cell of its face, in ScN, ScN at 2.3 Å", "LaS ends, before relaxing and in one cell of its face, in LaS, LaS at 2.9 Å"], "other_endings": [], "bonding": "shortest distance across 2.77 Å (S–Sc, the film's atom first); contacts within 1.17 times their covalent radii and 0.7 Å of both atoms' shortest: S–Sc 1.2 per nm² at 2.77 Å, La–N 4.9 per nm² at 2.87–2.89 Å, La–Sc 11.1 per nm² at 3.28–3.56 Å", "structure": {"cell_A": [[6.369, 6.369, 0.0], [-6.369, 6.369, 0.0], [0.0, 0.0, 46.08]], "symbols": "Sc N Sc N Sc N Sc N Sc N Sc N Sc N Sc N Sc N Sc N Sc N Sc N Sc N Sc N Sc N Sc N Sc N Sc N Sc N Sc N Sc N Sc N Sc N Sc N Sc N Sc N Sc N Sc N Sc N Sc N Sc N Sc N Sc N Sc N Sc N Sc N Sc N Sc N Sc N Sc N Sc N Sc N Sc N Sc N Sc N Sc N Sc N Sc N Sc N Sc N Sc N Sc N Sc N Sc N Sc N Sc N Sc N Sc N Sc N Sc N Sc N Sc N Sc N Sc N Sc N Sc N Sc N Sc N Sc N Sc N Sc N Sc N Sc N Sc N Sc N Sc N Sc N Sc N Sc N Sc N La S La S La S La S La S La S La S La S La S La S La S La S La S La S La S La S La S La S La S La S", "substrate_atoms": 160, "positions_from_the_learned_potential_A": [[-1.59, 4.78, 7.03], [3.18, 9.55, 7.0], [-3.18, 3.18, 9.2], [-1.59, 4.78, 9.18], [-1.59, 4.78, 11.42], [3.18, 9.55, 11.42], [-3.18, 3.18, 13.67], [-1.59, 4.78, 13.67], [-1.59, 4.78, 15.92], [-3.18, 3.18, 15.92], [3.18, 9.55, 18.17], [-1.59, 4.78, 18.17], [-1.59, 4.78, 20.43], [3.18, 9.55, 20.43], [-3.18, 3.18, 22.62], [-1.59, 4.79, 22.68], [-1.58, 4.81, 24.87], [3.18, 9.55, 24.9], [-3.18, 3.19, 26.98], [-1.67, 4.8, 27.27], [-1.59, 7.96, 7.03], [-3.18, 6.37, 7.0], [-3.18, 6.37, 9.2], [-1.59, 7.96, 9.18], [-1.59, 7.96, 11.42], [-3.18, 6.37, 11.42], [-3.18, 6.37, 13.67], [-1.59, 7.96, 13.67], [-1.59, 7.96, 15.92], [-3.18, 6.37, 15.92], [-3.18, 6.37, 18.17], [-1.59, 7.96, 18.17], [-1.59, 7.96, 20.43], [-3.18, 6.37, 20.43], [-3.17, 6.38, 22.62], [-1.58, 7.96, 22.68], [-1.56, 7.95, 24.87], [-3.16, 6.39, 24.91], [-3.25, 6.43, 27.01], [-1.57, 8.04, 27.27], [-4.78, 7.96, 7.03], [0.0, 12.74, 7.0], [-6.37, 6.37, 9.2], [1.59, 1.59, 9.18], [1.59, 1.59, 11.42], [0.0, 0.0, 11.42], [0.0, 0.0, 13.67], [1.59, 1.59, 13.67], [1.59, 1.59, 15.92], [0.0, 0.0, 15.92], [-0.0, 12.74, 18.17], [-4.78, 7.96, 18.17], [1.59, 1.59, 20.43], [0.0, 12.74, 20.43], [-6.37, 6.37, 22.61], [1.59, 1.6, 22.65], [1.59, 1.62, 24.82], [-6.37, 6.37, 24.83], [0.0, 12.74, 26.87], [1.53, 1.61, 27.04], [1.59, 4.78, 7.03], [0.0, 3.18, 7.0], [0.0, 3.18, 9.2], [1.59, 4.78, 9.18], [1.59, 4.78, 11.42], [-0.0, 3.18, 11.42], [0.0, 3.18, 13.67], [1.59, 4.78, 13.67], [1.59, 4.78, 15.92], [0.0, 3.18, 15.92], [0.0, 3.18, 18.17], [1.59, 4.78, 18.17], [1.59, 4.78, 20.43], [0.0, 3.18, 20.43], [-0.01, 3.19, 22.62], [1.58, 4.78, 22.68], [1.56, 4.78, 24.87], [-0.02, 3.21, 24.91], [-0.06, 3.12, 27.01], [1.57, 4.7, 27.28], [1.59, 7.96, 7.03], [0.0, 6.37, 7.0], [0.0, 6.37, 9.2], [1.59, 7.96, 9.18], [1.59, 7.96, 11.42], [-0.0, 6.37, 11.42], [0.0, 6.37, 13.67], [1.59, 7.96, 13.67], [1.59, 7.96, 15.92], [0.0, 6.37, 15.92], [-0.0, 6.37, 18.17], [1.59, 7.96, 18.17], [1.59, 7.96, 20.43], [0.0, 6.37, 20.43], [0.0, 6.37, 22.63], [1.59, 7.95, 22.68], [1.59, 7.93, 24.87], [0.0, 6.37, 24.99], [-0.0, 6.37, 27.23], [1.67, 7.94, 27.28], [1.59, 11.14, 7.03], [0.0, 9.55, 7.0], [0.0, 9.55, 9.2], [1.59, 11.14, 9.18], [1.59, 11.15, 11.42], [-0.0, 9.55, 11.42], [-0.0, 9.55, 13.67], [1.59, 11.15, 13.67], [1.59, 11.15, 15.92], [-0.0, 9.55, 15.92], [-0.0, 9.55, 18.17], [1.59, 11.15, 18.17], [1.59, 11.15, 20.43], [-0.0, 9.55, 20.43], [0.01, 9.54, 22.62], [-4.77, 4.78, 22.65], [-4.75, 4.78, 24.82], [0.03, 9.53, 24.91], [0.06, 9.62, 27.01], [-4.76, 4.84, 27.03], [-1.59, 11.14, 7.03], [-3.18, 9.55, 7.0], [-3.18, 9.55, 9.2], [4.78, 4.78, 9.18], [4.78, 4.78, 11.42], [3.18, 3.18, 11.42], [3.18, 3.18, 13.67], [4.78, 4.78, 13.67], [4.78, 4.78, 15.92], [3.18, 3.18, 15.92], [-3.18, 9.55, 18.17], [-1.59, 11.15, 18.17], [4.78, 4.78, 20.43], [-3.18, 9.55, 20.43], [-3.18, 9.55, 22.62], [-1.59, 11.14, 22.65], [-1.59, 11.12, 24.82], [3.18, 3.18, 24.9], [-3.19, 9.55, 26.98], [-1.53, 11.12, 27.04], [4.78, 7.96, 7.03], [3.18, 6.37, 7.0], [3.19, 6.37, 9.2], [4.78, 7.96, 9.18], [-1.59, 1.59, 11.42], [3.18, 6.37, 11.42], [3.18, 6.37, 13.67], [4.78, 7.96, 13.67], [4.78, 7.96, 15.92], [3.18, 6.37, 15.92], [3.18, 6.37, 18.17], [4.78, 7.96, 18.17], [4.78, 7.96, 20.43], [3.18, 6.37, 20.43], [3.18, 6.36, 22.62], [4.77, 7.96, 22.65], [4.75, 7.96, 24.82], [3.16, 6.34, 24.91], [3.25, 6.31, 27.01], [4.75, 7.9, 27.04], [1.28, 10.2, 38.82], [0.0, 0.01, 39.08], [0.0, 0.01, 35.99], [1.28, 10.2, 35.98], [1.28, 10.2, 33.09], [0.0, 0.02, 32.98], [0.0, 0.02, 30.13], [1.21, 10.2, 30.17], [-1.27, 2.56, 38.82], [-2.54, 5.11, 39.08], [-2.54, 5.11, 35.99], [-1.27, 2.56, 35.98], [-1.27, 2.57, 33.09], [-2.54, 5.11, 32.94], [-2.5, 5.04, 29.9], [-1.21, 2.57, 30.16], [0.0, 6.38, 38.82], [-1.27, 8.93, 39.08], [-1.27, 8.93, 35.99], [0.0, 6.38, 35.98], [0.0, 6.38, 33.07], [-1.27, 8.93, 32.94], [-1.35, 8.89, 29.9], [-0.0, 6.38, 30.1], [3.82, 5.11, 38.82], [2.55, 7.66, 39.08], [2.55, 7.66, 35.99], [3.82, 5.11, 35.98], [3.82, 5.11, 33.08], [2.55, 7.66, 32.94], [2.5, 7.74, 29.88], [3.82, 5.18, 30.16], [-3.82, 7.66, 38.82], [1.28, 3.84, 39.08], [1.28, 3.83, 35.99], [-3.82, 7.66, 35.98], [-3.81, 7.66, 33.09], [1.28, 3.84, 32.94], [1.35, 3.89, 29.89], [-3.82, 7.59, 30.17]], "relaxed_positions_A": [[-1.59, 4.78, 7.03], [3.18, 9.55, 7.0], [-3.18, 3.18, 9.2], [-1.59, 4.78, 9.18], [-1.59, 4.78, 11.42], [3.18, 9.55, 11.42], [-3.18, 3.18, 13.67], [-1.59, 4.78, 13.67], [-1.59, 4.78, 15.92], [-3.18, 3.18, 15.92], [3.18, 9.55, 18.17], [-1.59, 4.78, 18.17], [-1.59, 4.78, 20.43], [3.18, 9.55, 20.43], [-3.18, 3.18, 22.65], [-1.59, 4.79, 22.69], [-1.58, 4.81, 24.93], [3.19, 9.55, 24.92], [-3.18, 3.19, 27.06], [-1.68, 4.81, 27.27], [-1.59, 7.96, 7.03], [-3.18, 6.37, 7.0], [-3.18, 6.37, 9.2], [-1.59, 7.96, 9.18], [-1.59, 7.96, 11.42], [-3.18, 6.37, 11.42], [-3.18, 6.37, 13.67], [-1.59, 7.96, 13.67], [-1.59, 7.96, 15.92], [-3.18, 6.37, 15.92], [-3.18, 6.37, 18.17], [-1.59, 7.96, 18.17], [-1.59, 7.96, 20.43], [-3.18, 6.37, 20.43], [-3.17, 6.37, 22.65], [-1.58, 7.96, 22.69], [-1.56, 7.95, 24.93], [-3.16, 6.39, 24.93], [-3.26, 6.43, 27.08], [-1.57, 8.05, 27.26], [-4.78, 7.96, 7.03], [0.0, 12.74, 7.0], [-6.37, 6.37, 9.2], [1.59, 1.59, 9.18], [1.59, 1.59, 11.42], [0.0, 0.0, 11.42], [0.0, 0.0, 13.67], [1.59, 1.59, 13.67], [1.59, 1.59, 15.92], [0.0, 0.0, 15.92], [0.0, 12.74, 18.17], [-4.78, 7.96, 18.17], [1.59, 1.59, 20.43], [0.0, 12.74, 20.43], [-6.37, 6.37, 22.64], [1.59, 1.6, 22.66], [1.6, 1.62, 24.86], [-6.37, 6.37, 24.84], [0.0, 12.74, 26.91], [1.53, 1.6, 27.04], [1.59, 4.78, 7.03], [0.0, 3.18, 7.0], [0.0, 3.18, 9.2], [1.59, 4.78, 9.18], [1.59, 4.78, 11.42], [0.0, 3.18, 11.42], [0.0, 3.18, 13.67], [1.59, 4.78, 13.67], [1.59, 4.78, 15.92], [0.0, 3.18, 15.92], [0.0, 3.18, 18.17], [1.59, 4.78, 18.17], [1.59, 4.78, 20.43], [0.0, 3.18, 20.43], [-0.01, 3.2, 22.65], [1.58, 4.78, 22.69], [1.56, 4.78, 24.93], [-0.03, 3.21, 24.93], [-0.06, 3.11, 27.08], [1.56, 4.69, 27.27], [1.59, 7.96, 7.03], [0.0, 6.37, 7.0], [0.0, 6.37, 9.2], [1.59, 7.96, 9.18], [1.59, 7.96, 11.42], [0.0, 6.37, 11.42], [0.0, 6.37, 13.67], [1.59, 7.96, 13.67], [1.59, 7.96, 15.92], [0.0, 6.37, 15.92], [0.0, 6.37, 18.17], [1.59, 7.96, 18.17], [1.59, 7.96, 20.43], [0.0, 6.37, 20.43], [0.0, 6.37, 22.66], [1.59, 7.95, 22.69], [1.59, 7.93, 24.93], [0.0, 6.37, 25.0], [-0.0, 6.37, 27.3], [1.68, 7.94, 27.27], [1.59, 11.14, 7.03], [0.0, 9.55, 7.0], [0.0, 9.55, 9.2], [1.59, 11.14, 9.18], [1.59, 11.15, 11.42], [0.0, 9.55, 11.42], [0.0, 9.55, 13.67], [1.59, 11.15, 13.67], [1.59, 11.15, 15.92], [0.0, 9.55, 15.92], [0.0, 9.55, 18.17], [1.59, 11.15, 18.17], [1.59, 11.15, 20.43], [0.0, 9.55, 20.43], [0.01, 9.54, 22.65], [-4.77, 4.78, 22.66], [-4.75, 4.77, 24.86], [0.03, 9.53, 24.93], [0.06, 9.62, 27.08], [-4.77, 4.83, 27.03], [-1.59, 11.14, 7.03], [-3.18, 9.55, 7.0], [-3.18, 9.55, 9.2], [4.78, 4.78, 9.18], [4.78, 4.78, 11.42], [3.18, 3.18, 11.42], [3.18, 3.18, 13.67], [4.78, 4.78, 13.67], [4.78, 4.78, 15.92], [3.18, 3.18, 15.92], [-3.18, 9.55, 18.17], [-1.59, 11.15, 18.17], [4.78, 4.78, 20.43], [-3.18, 9.55, 20.43], [-3.18, 9.55, 22.65], [-1.59, 11.14, 22.66], [-1.6, 11.12, 24.86], [3.18, 3.18, 24.92], [-3.18, 9.55, 27.06], [-1.53, 11.14, 27.04], [4.78, 7.96, 7.03], [3.18, 6.37, 7.0], [3.19, 6.37, 9.2], [4.78, 7.96, 9.18], [-1.59, 1.59, 11.42], [3.18, 6.37, 11.42], [3.18, 6.37, 13.67], [4.78, 7.96, 13.67], [4.78, 7.96, 15.92], [3.18, 6.37, 15.92], [3.18, 6.37, 18.17], [4.78, 7.96, 18.17], [4.78, 7.96, 20.43], [3.18, 6.37, 20.43], [3.17, 6.36, 22.65], [4.77, 7.96, 22.66], [4.75, 7.96, 24.86], [3.16, 6.34, 24.93], [3.26, 6.31, 27.08], [4.77, 7.9, 27.04], [1.28, 10.21, 38.85], [0.0, 0.02, 39.12], [0.0, 0.02, 36.02], [1.27, 10.21, 36.02], [1.28, 10.2, 33.04], [0.0, 0.02, 33.07], [0.0, 0.02, 30.19], [1.2, 10.21, 30.1], [-1.27, 2.57, 38.85], [-2.54, 5.12, 39.12], [-2.55, 5.11, 36.02], [-1.27, 2.57, 36.02], [-1.27, 2.57, 33.04], [-2.55, 5.12, 33.03], [-2.49, 5.02, 30.02], [-1.2, 2.56, 30.1], [0.0, 6.39, 38.85], [-1.27, 8.94, 39.12], [-1.27, 8.93, 36.02], [0.0, 6.39, 36.02], [0.0, 6.39, 33.03], [-1.27, 8.94, 33.03], [-1.36, 8.88, 30.02], [-0.0, 6.39, 30.07], [3.82, 5.12, 38.85], [2.55, 7.66, 39.12], [2.55, 7.66, 36.02], [3.82, 5.11, 36.02], [3.82, 5.11, 33.04], [2.55, 7.66, 33.03], [2.49, 7.75, 30.02], [3.83, 5.19, 30.1], [-3.82, 7.66, 38.85], [1.28, 3.84, 39.12], [1.28, 3.84, 36.02], [-3.82, 7.66, 36.02], [-3.81, 7.66, 33.04], [1.27, 3.84, 33.03], [1.36, 3.9, 30.02], [-3.82, 7.59, 30.1]], "largest_force_eV_per_A": 0.021}, "notes_on_the_results": {"known_limit": "Against measurements of liquid metals on crystals with a gap, this method's works of separation did worse than predicting no change. They are those of ideal, clean faces, and can be many times the measured ones, above all on diamond, SiC and nitrides. Our DFT code often warns that a k-mesh, which is shifted off Γ, lacks the crystal's symmetry. For 107 bulk crystals with that warning, the HSE06 gaps were within 0.1 eV of VASP's. Its effect on the slabs is untested. ", "warnings": ["The Fermi level has reached r²SCAN's own conduction band, whose carriers hold it back, so the barriers are less sure. The edges are read just behind the relaxed atoms.", "A negative barrier's size isn't reliable, since the edges were corrected after the charge had settled, and the k-mesh misses the band's extremum. It means that there is little or no barrier, and that the other is about the gap."]}, "run_times": ["structure search with the learned potential PET-MAD and D3 (200 atoms): 202 s on 16 vCPUs (Intel Xeon).", "r²SCAN+rVV10 potentials and edges of a bulk crystal in our DFT code (2 atoms): 3 s on 16 vCPUs (AMD EPYC).", "HSE06 band edges of a bulk crystal in our DFT code (2 atoms): 4 s on 16 vCPUs (AMD EPYC).", "r²SCAN+rVV10 relaxation of a slab in our DFT code, 3 runs (40 to 200 atoms): 100 to 595 s each on 16 vCPUs (AMD EPYC, Intel Xeon).", "r²SCAN+rVV10 single point of a slab in our DFT code (200 atoms): 257 s on 60 vCPUs (Intel Xeon).", "r²SCAN+rVV10 single point of a slab in our DFT code, 2 runs (40 to 160 atoms): 31 to 361 s each on 16 vCPUs (AMD EPYC, Intel Xeon)."]}